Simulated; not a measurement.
{"series": "On amorphous AlOF, one Al atom takes one PMe₃ after another", "what_changes": "their number", "about": "These values are gathered from the members' own records, and the series may have further members that aren't given here. A pair of members is compared in the methods that have both. The methods disagree on it if two put it in opposite orders, each by more than any stated margin, and it's otherwise too close to tell if one is within that margin. Signs are counted likewise. A percentage is null where the mean size is within the margin. Agreement between methods doesn't show that they're right.", "quantities": [{"quantity": "the energy to take up the last ligand, in eV", "methods_and_checks": ["A model of a step in thermal atomic layer etching. Materials and reagents are varied systematically, so this pair needn't be a known or workable etch. Each value is the energy of its equation's right side less the left, so a large positive one is a very unfavourable step. What isn't in square brackets is a gas. Each gas is the one written molecule, though some would condense or form dimers, as those of Al and Ga do strongly. Plane-wave PAW DFT, with no zero-point terms. Learned potentials proposed the structures, r²SCAN+rVV10 converged them, and any other method is a single point on those. RPBE has no dispersion term, so can put a state that dispersion binds, as it does a large adsorbed molecule, far too high. This sort of step hasn't been checked against measurements on surfaces. With two or more ligands on the atom, one search alone can miss a far lower form. "], "members": [{"member": "1", "note": "[surface] + PMe₃ → [Al with 1 PMe₃]. It starts from a rebuilt surface, 0.21 eV below the prepared one in r²SCAN+rVV10, in which the Al atom has 4 F and 2 O as neighbours. An O and an F have also traded sites about 5 Å from that atom, which gives 0.05 eV of that gain. With 1 PMe₃, 1 of the surface's own O has changed site. That state's energy includes this, on which the methods can differ much. PMe₃ is trimethylphosphine. By a learned potential, the surface with 1 PMe₃ on its Al atom is metastable by about 0.9 eV. Its own record lists a doubt.", "r²SCAN+rVV10": -0.95, "HSE06-D3(BJ)": -1.04, "rev-vdW-DF2": -0.77, "RPBE": 0.05, "ωB97M-V": -0.83}, {"member": "2", "note": "[Al with 1 PMe₃] + PMe₃ → [Al with 2 PMe₃]. It starts from a rebuilt surface, 0.21 eV below the prepared one in r²SCAN+rVV10, in which the Al atom has 4 F and 2 O as neighbours. An O and an F have also traded sites about 5 Å from that atom, which gives 0.05 eV of that gain. With 1 PMe₃, 1 of the surface's own O has changed site. That state's energy includes this, on which the methods can differ much. With 2 PMe₃, 2 of the surface's own O have changed site. That state's energy includes this, on which the methods can differ much. PMe₃ is trimethylphosphine. By a learned potential, the surface with 2 PMe₃ on its Al atom is metastable by about 1.8 eV. Its own record lists a doubt.", "r²SCAN+rVV10": 0.16, "HSE06-D3(BJ)": 0.1, "rev-vdW-DF2": 0.0, "RPBE": 0.41, "ωB97M-V": 0.19}], "agreement": {"margin": 0.03, "all methods but RPBE": {"on_each_member's_sign": {"agree": 1, "disagree": 0, "too_close_to_tell": 1}, "on_each_pair's_order": {"agree": 1, "disagree": 0}}, "all methods": {"on_each_member's_sign": {"agree": 0, "disagree": 1, "too_close_to_tell": 1}, "on_each_pair's_order": {"agree": 1, "disagree": 0}}, "HSE06-D3(BJ) against r²SCAN+rVV10": {"on_each_member's_sign": {"agree": 2, "disagree": 0}, "on_each_pair's_order": {"agree": 1, "disagree": 0}, "mean_difference": -0.075, "mean_absolute_difference_as_percent_of_the_mean_size": 13.5, "mean_absolute_difference_in_changes_between_members_as_percent_of_their_mean_size": 2.7}, "rev-vdW-DF2 against r²SCAN+rVV10": {"on_each_member's_sign": {"agree": 1, "disagree": 0, "too_close_to_tell": 1}, "on_each_pair's_order": {"agree": 1, "disagree": 0}, "mean_difference": 0.01, "mean_absolute_difference_as_percent_of_the_mean_size": 30.6, "mean_absolute_difference_in_changes_between_members_as_percent_of_their_mean_size": 30.6}, "ωB97M-V against r²SCAN+rVV10": {"on_each_member's_sign": {"agree": 2, "disagree": 0}, "on_each_pair's_order": {"agree": 1, "disagree": 0}, "mean_difference": 0.075, "mean_absolute_difference_as_percent_of_the_mean_size": 13.5, "mean_absolute_difference_in_changes_between_members_as_percent_of_their_mean_size": 8.1}, "RPBE against r²SCAN+rVV10": {"on_each_member's_sign": {"agree": 1, "disagree": 1}, "on_each_pair's_order": {"agree": 1, "disagree": 0}, "mean_difference": 0.625, "mean_absolute_difference_as_percent_of_the_mean_size": 112.6, "mean_absolute_difference_in_changes_between_members_as_percent_of_their_mean_size": 67.6}}}, {"quantity": "the energy for the atom to leave with its ligands, in eV", "methods_and_checks": ["A model of a step in thermal atomic layer etching. Materials and reagents are varied systematically, so this pair needn't be a known or workable etch. Each value is the energy of its equation's right side less the left, so a large positive one is a very unfavourable step. What isn't in square brackets is a gas. Each gas is the one written molecule, though some would condense or form dimers, as those of Al and Ga do strongly. Plane-wave PAW DFT, with no zero-point terms. Learned potentials proposed the structures, r²SCAN+rVV10 converged them, and any other method is a single point on those. RPBE has no dispersion term, so can put a state that dispersion binds, as it does a large adsorbed molecule, far too high. This sort of step hasn't been checked against measurements on surfaces. With two or more ligands on the atom, one search alone can miss a far lower form. "], "members": [{"member": "1", "note": "[Al with 1 PMe₃] → [vacancy] + AlF₃(PMe₃). It starts from a rebuilt surface, 0.21 eV below the prepared one in r²SCAN+rVV10, in which the Al atom has 4 F and 2 O as neighbours. An O and an F have also traded sites about 5 Å from that atom, which gives 0.05 eV of that gain. With 1 PMe₃, 1 of the surface's own O has changed site. That state's energy includes this, on which the methods can differ much. Around the vacancy, 1 of the surface's own O has changed site. That state's energy includes this, on which the methods can differ much. By a learned potential, the surface with 1 PMe₃ on its Al atom is metastable by about 0.9 eV. In r²SCAN+rVV10 the vacancy can heal by 0.8 eV. Its own record lists a doubt.", "r²SCAN+rVV10": 4.84, "HSE06-D3(BJ)": 4.61, "rev-vdW-DF2": 3.85, "RPBE": 1.43, "ωB97M-V": 4.71}, {"member": "2", "note": "[Al with 2 PMe₃] → [vacancy] + AlF₃(PMe₃)₂. It starts from a rebuilt surface, 0.21 eV below the prepared one in r²SCAN+rVV10, in which the Al atom has 4 F and 2 O as neighbours. An O and an F have also traded sites about 5 Å from that atom, which gives 0.05 eV of that gain. With 2 PMe₃, 2 of the surface's own O have changed site. That state's energy includes this, on which the methods can differ much. Around the vacancy, 1 of the surface's own O has changed site. That state's energy includes this, on which the methods can differ much. By a learned potential, the surface with 2 PMe₃ on its Al atom is metastable by about 1.8 eV. In r²SCAN+rVV10 the vacancy can heal by 0.8 eV. Its own record lists a doubt.", "r²SCAN+rVV10": 4.03, "HSE06-D3(BJ)": 3.88, "rev-vdW-DF2": 3.29, "RPBE": 0.72, "ωB97M-V": 3.93}], "agreement": {"margin": 0.03, "all methods but RPBE": {"on_each_member's_sign": {"agree": 2, "disagree": 0}, "on_each_pair's_order": {"agree": 1, "disagree": 0}}, "all methods": {"on_each_member's_sign": {"agree": 2, "disagree": 0}, "on_each_pair's_order": {"agree": 1, "disagree": 0}}, "HSE06-D3(BJ) against r²SCAN+rVV10": {"on_each_member's_sign": {"agree": 2, "disagree": 0}, "on_each_pair's_order": {"agree": 1, "disagree": 0}, "mean_difference": -0.19, "mean_absolute_difference_as_percent_of_the_mean_size": 4.3, "mean_absolute_difference_in_changes_between_members_as_percent_of_their_mean_size": 9.9}, "rev-vdW-DF2 against r²SCAN+rVV10": {"on_each_member's_sign": {"agree": 2, "disagree": 0}, "on_each_pair's_order": {"agree": 1, "disagree": 0}, "mean_difference": -0.865, "mean_absolute_difference_as_percent_of_the_mean_size": 19.5, "mean_absolute_difference_in_changes_between_members_as_percent_of_their_mean_size": 30.9}, "ωB97M-V against r²SCAN+rVV10": {"on_each_member's_sign": {"agree": 2, "disagree": 0}, "on_each_pair's_order": {"agree": 1, "disagree": 0}, "mean_difference": -0.115, "mean_absolute_difference_as_percent_of_the_mean_size": 2.6, "mean_absolute_difference_in_changes_between_members_as_percent_of_their_mean_size": 3.7}, "RPBE against r²SCAN+rVV10": {"on_each_member's_sign": {"agree": 2, "disagree": 0}, "on_each_pair's_order": {"agree": 1, "disagree": 0}, "mean_difference": -3.36, "mean_absolute_difference_as_percent_of_the_mean_size": 75.8, "mean_absolute_difference_in_changes_between_members_as_percent_of_their_mean_size": 12.3}}}, {"quantity": "the energy of the whole removal from this site, in eV", "methods_and_checks": ["A model of a step in thermal atomic layer etching. Materials and reagents are varied systematically, so this pair needn't be a known or workable etch. Each value is the energy of its equation's right side less the left, so a large positive one is a very unfavourable step. What isn't in square brackets is a gas. Each gas is the one written molecule, though some would condense or form dimers, as those of Al and Ga do strongly. Plane-wave PAW DFT, with no zero-point terms. Learned potentials proposed the structures, r²SCAN+rVV10 converged them, and any other method is a single point on those. RPBE has no dispersion term, so can put a state that dispersion binds, as it does a large adsorbed molecule, far too high. This sort of step hasn't been checked against measurements on surfaces. With two or more ligands on the atom, one search alone can miss a far lower form. "], "members": [{"member": "1", "note": "[surface] + PMe₃ → [vacancy] + AlF₃(PMe₃). It starts from a rebuilt surface, 0.21 eV below the prepared one in r²SCAN+rVV10, in which the Al atom has 4 F and 2 O as neighbours. An O and an F have also traded sites about 5 Å from that atom, which gives 0.05 eV of that gain. Around the vacancy, 1 of the surface's own O has changed site. That state's energy includes this, on which the methods can differ much. In r²SCAN+rVV10 the vacancy can heal by 0.8 eV. Its own record lists a doubt.", "r²SCAN+rVV10": 3.89, "HSE06-D3(BJ)": 3.57, "rev-vdW-DF2": 3.08, "RPBE": 1.48, "ωB97M-V": 3.88}, {"member": "2", "note": "[surface] + 2 PMe₃ → [vacancy] + AlF₃(PMe₃)₂. It starts from a rebuilt surface, 0.21 eV below the prepared one in r²SCAN+rVV10, in which the Al atom has 4 F and 2 O as neighbours. An O and an F have also traded sites about 5 Å from that atom, which gives 0.05 eV of that gain. Around the vacancy, 1 of the surface's own O has changed site. That state's energy includes this, on which the methods can differ much. In r²SCAN+rVV10 the vacancy can heal by 0.8 eV. Its own record lists a doubt.", "r²SCAN+rVV10": 3.24, "HSE06-D3(BJ)": 2.94, "rev-vdW-DF2": 2.52, "RPBE": 1.19, "ωB97M-V": 3.29}], "agreement": {"margin": 0.03, "all methods but RPBE": {"on_each_member's_sign": {"agree": 2, "disagree": 0}, "on_each_pair's_order": {"agree": 1, "disagree": 0}}, "all methods": {"on_each_member's_sign": {"agree": 2, "disagree": 0}, "on_each_pair's_order": {"agree": 1, "disagree": 0}}, "HSE06-D3(BJ) against r²SCAN+rVV10": {"on_each_member's_sign": {"agree": 2, "disagree": 0}, "on_each_pair's_order": {"agree": 1, "disagree": 0}, "mean_difference": -0.31, "mean_absolute_difference_as_percent_of_the_mean_size": 8.7, "mean_absolute_difference_in_changes_between_members_as_percent_of_their_mean_size": 3.1}, "rev-vdW-DF2 against r²SCAN+rVV10": {"on_each_member's_sign": {"agree": 2, "disagree": 0}, "on_each_pair's_order": {"agree": 1, "disagree": 0}, "mean_difference": -0.765, "mean_absolute_difference_as_percent_of_the_mean_size": 21.5, "mean_absolute_difference_in_changes_between_members_as_percent_of_their_mean_size": 13.8}, "ωB97M-V against r²SCAN+rVV10": {"on_each_member's_sign": {"agree": 2, "disagree": 0}, "on_each_pair's_order": {"agree": 1, "disagree": 0}, "mean_difference": 0.02, "mean_absolute_difference_as_percent_of_the_mean_size": 0.8, "mean_absolute_difference_in_changes_between_members_as_percent_of_their_mean_size": 9.2}, "RPBE against r²SCAN+rVV10": {"on_each_member's_sign": {"agree": 2, "disagree": 0}, "on_each_pair's_order": {"agree": 1, "disagree": 0}, "mean_difference": -2.23, "mean_absolute_difference_as_percent_of_the_mean_size": 62.6, "mean_absolute_difference_in_changes_between_members_as_percent_of_their_mean_size": 55.4}}}]}